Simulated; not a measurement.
{"material": "Fmmm Rb₂P₃(011) on I4/mmm K₂HgO₂(001)", "family": "junctions of semiconductors and insulators", "design": {"substrate": "K2HgO2", "film": "Rb2P3", "fit": 1}, "method": "One abrupt interface between two stoichiometric slabs in vacuum, at 0 K, with the film strained to the substrate. Indices are on the axes of each space group's standard setting. Each crystal was relaxed beforehand in r²SCAN+rVV10 in VASP. The learned potential PET-MAD ranked its faces and endings, and with D3 chose the arrangement, and but for magnetic metals and some other magnets set the film's thinning and inner displacements and each slab's far face, which DFT holds as they are. r²SCAN+rVV10 in our DFT code (PAW, 480 eV, dipole correction) relaxed up to 6 Å on each side of the interface, and the same atoms of each slab alone, for up to three pairs of endings. The values are those of the pair with the highest work of separation less the cost of its two cuts, which is the potential's less what the bare slabs gain in DFT. Band edges are those of the unstrained bulk crystals in HSE06, plus any spin–orbit shift from r²SCAN in VASP, lined up by the atoms' potentials in each slab's middle, and followed to the interface along any field there.", "check_against_measurements": {"summary": "The valence offsets were compared with published measurements on 103 pairs, whatever face was measured, and the conduction offsets on 40, many of them derived from measured gaps. They were 0.91 and 0.93 eV off (root mean square). Half of the valence offsets were within 0.38 eV, but 19 missed by over 1 eV, and the worst by 3.9 eV. Sorted afterwards, those with a face that is said to be made neutral by a partly filled plane, or with a warning of a field, did no better than predicting no change, and those with a gap of over 6 eV were about 1.2 eV off. The work and the dipole are unchecked. About a fifth of the library was added after this comparison: most of its magnets, ordered alloys and semimetals, every crystal of over 24 atoms, and those with Pr, Nd or a noble gas.", "properties": {"valence offset": {"bar": "missed, with a mean error in a change of 0.92 eV, against a bar of 0.35 and 1.76 for predicting no change", "least_change_taken_as_resolved": "0.95 eV"}, "conduction offset": {"bar": "missed, with a mean error in a change of 0.70 eV, against a bar of 0.35 and 1.42 for predicting no change", "least_change_taken_as_resolved": "0.95 eV"}}}, "known_limit": "Our DFT code often warns that a k-mesh, which is shifted off Γ, lacks the crystal's symmetry. For 107 bulk crystals with that warning, the HSE06 gaps were within 0.1 eV of VASP's. Its effect on the slabs is untested.", "warnings": ["Nothing tests how far the two crystals would react in time, or whether this interface could be grown. Other faces, endings or oxygen contents can give very different values."], "substrate": {"formula": "K2HgO2", "space_group": "I4/mmm", "lattice_lengths_A": [3.856, 3.856, 13.988], "face": "(001)", "cells_in_the_ending": 1, "outer_planes_before_relaxing": "K, O at 0.4 Å, Hg at 2.4 Å", "on_the_relaxed_bare_face": "each element's outermost atom lies at a depth of 0.0 Å for K, 0.4 Å for O and 2.4 Å for Hg", "hse06_gap_eV": 3.29, "r2scan_rvv10_gap_without_spin_orbit_coupling_eV": 2.36, "spin_orbit_coupling_included": true, "bare_ionisation_energy_eV": 3.84, "bare_electron_affinity_eV": 0.56}, "film": {"formula": "Rb2P3", "space_group": "Fmmm", "lattice_lengths_A": [8.96, 9.588, 14.57], "face": "(011)", "cells_in_the_ending": 1, "outer_planes_before_relaxing": "Rb, P at 0.6 Å, P₂ at 1.2 Å, Rb₂ at 1.7 Å", "on_the_relaxed_bare_face": "each element's outermost atom lies at a depth of 0.0 Å for Rb and 0.8 Å for P", "note": "The lattice lengths are the unstrained crystal's, and the bare levels the strained film's.", "hse06_gap_eV": 1.36, "r2scan_rvv10_gap_without_spin_orbit_coupling_eV": 0.94, "spin_orbit_coupling_included": true, "bare_ionisation_energy_eV": 2.42, "bare_electron_affinity_eV": 1.06}, "fit": "1 cell of Rb₂P₃(011) on 5 of K₂HgO₂(001), with [100] along [2-10], in 74.3 Å² and 135 atoms; the film is strained by −1.1% and −3.8% in the plane and +2.1% along its normal", "values": {"valence_offset_eV": 1.46, "conduction_offset_eV": -0.47, "work_of_separation_J_per_m2": 0.28, "shortest_distance_across_A": 2.55, "interface_dipole_eV": 0.03, "alignment": "straddling (type I), with the lower conduction edge in Rb₂P₃ and the higher valence edge in Rb₂P₃"}, "standard_errors": {"work_of_separation_J_per_m2": 0.03, "valence_offset_eV": 0.12, "conduction_offset_eV": 0.12, "interface_dipole_eV": 0.14, "shortest_distance_across_A": 0.14}, "definitions": {"valence_offset_eV": "The film's valence edge less the substrate's.", "conduction_offset_eV": "The film's conduction edge less the substrate's.", "work_of_separation_J_per_m2": "The energy to part the interface into two relaxed slabs, with the film still strained.", "shortest_distance_across_A": "The shortest distance between an atom of the substrate and one of the film.", "interface_dipole_eV": "How far joining raises the film's levels against the substrate's, from where a common vacuum level puts them.", "standard_errors": "Rough allowances for tied endings, a field in a slab, charge in r²SCAN's bands or a semimetal's gap on the k-mesh. They aren't statistical, and leave out the method's own error."}, "search": ["the learned potential PET-MAD, with D3's dispersion, relaxed 32 placings of 2 pairs of endings, and has a work of separation of 0.31 J/m² for this one", "K₂HgO₂ ends, before relaxing and in one cell of its face, in K, O at 0.4 Å, Hg at 2.4 Å", "Rb₂P₃ ends, before relaxing and in one cell of its face, in Rb, P at 0.6 Å, P₂ at 1.2 Å, Rb₂ at 1.7 Å"], "other_endings": ["in the same DFT with Rb₂P₃ ending in Rb, P at 1.1 Å, P₂ at 1.7 Å, Rb₂ at 2.3 Å, which ranks 0.04 J/m² behind: valence offset +1.70 eV, conduction offset −0.23 eV, dipole +0.31 eV and work of separation 0.22 J/m², with a bare ionisation energy of 2.46 eV for Rb₂P₃ and Rb–O nearest across (its joined cell's furthest atom, of K, moved 0.44 Å)", "another pair of endings ties with the first, in this ranking or in the potential's alone, so its values could have come first"], "bonding": "shortest distance across 2.55 Å (Rb–O, the film's atom first); contacts within 1.17 times their covalent radii and 0.7 Å of both atoms' shortest: Rb–O 1.3 per nm² at 2.55 Å, P–K 4.0 per nm² at 3.42–3.60 Å", "structure": {"cell_A": [[3.856, 7.712, 0.0], [-7.712, 3.856, 0.0], [0.0, 0.0, 60.48]], "symbols": "K O Hg O K K O Hg O K K O Hg O K K O Hg O K K O Hg O K K O Hg O K K O Hg O K K O Hg O K K O Hg O K K O Hg O K K O Hg O K K O Hg O K K O Hg O K K O Hg O K K O Hg O K Rb P P P Rb Rb P P P Rb Rb P P P Rb Rb P P P Rb Rb P P P Rb Rb P P P Rb Rb P P P Rb Rb P P P Rb Rb P P P Rb Rb P P P Rb Rb P P P Rb Rb P P P Rb", "substrate_atoms": 75, "positions_from_the_learned_potential_A": [[-1.92, 5.79, 7.7], [0.01, 7.72, 8.12], [-3.85, 3.86, 10.09], [-3.86, 3.86, 12.06], [-1.93, 5.78, 12.45], [-3.86, 3.86, 14.69], [-1.93, 5.78, 15.08], [-1.93, 5.78, 17.07], [-1.93, 5.78, 19.05], [-3.86, 3.86, 19.44], [-1.93, 5.78, 21.68], [-0.0, 7.72, 21.98], [-3.84, 3.82, 24.09], [-3.87, 3.86, 26.08], [-1.77, 5.88, 26.41], [-1.92, 9.64, 7.7], [-3.85, 3.86, 8.12], [-3.85, 7.71, 10.09], [-3.86, 7.71, 12.06], [-1.93, 9.64, 12.45], [-3.86, 7.71, 14.69], [-1.93, 9.64, 15.08], [-1.93, 9.64, 17.07], [-1.93, 9.64, 19.05], [-3.86, 7.71, 19.44], [-1.93, 9.64, 21.68], [-3.85, 3.85, 22.12], [-3.84, 7.71, 24.08], [-3.87, 7.66, 26.07], [-1.93, 9.47, 26.63], [-5.78, 5.79, 7.7], [-3.85, 7.72, 8.12], [-7.71, 3.86, 10.09], [3.85, 7.71, 12.06], [-5.78, 5.78, 12.45], [0.0, 0.0, 14.69], [-5.78, 5.78, 15.08], [-5.78, 5.78, 17.07], [-5.78, 5.78, 19.05], [0.0, 0.0, 19.44], [-5.78, 5.78, 21.68], [-3.85, 7.72, 22.11], [-3.84, 11.51, 24.13], [-3.81, 11.51, 26.12], [-5.87, 5.84, 26.08], [1.93, 5.79, 7.7], [-7.7, 3.86, 8.12], [0.0, 3.86, 10.09], [-0.01, 3.86, 12.06], [1.93, 5.78, 12.45], [-0.0, 3.86, 14.69], [1.93, 5.78, 15.08], [1.93, 5.78, 17.07], [1.93, 5.78, 19.05], [-0.0, 3.86, 19.44], [1.93, 5.78, 21.68], [-3.86, 11.56, 22.16], [-0.04, 3.88, 24.03], [-0.04, 3.86, 26.01], [1.89, 5.81, 26.42], [-1.92, 1.93, 7.7], [0.01, 3.86, 8.12], [0.0, 7.71, 10.09], [-0.01, 7.71, 12.06], [-1.93, 1.93, 12.45], [-0.0, 7.71, 14.69], [-1.93, 1.93, 15.08], [-1.93, 1.93, 17.07], [-1.93, 1.93, 19.05], [-0.0, 7.71, 19.44], [-1.93, 1.93, 21.68], [-0.01, 3.86, 22.06], [0.02, 7.75, 23.94], [0.03, 7.77, 25.91], [-1.94, 1.87, 26.5], [-4.47, 9.44, 52.78], [-0.93, 2.83, 51.92], [0.7, 4.05, 51.33], [-0.95, 0.81, 51.31], [-2.2, 5.78, 50.6], [-4.05, 2.1, 50.6], [-6.94, 3.79, 50.36], [-5.3, 7.08, 50.36], [-5.41, 5.08, 49.56], [1.7, 6.35, 48.89], [-0.5, 2.63, 48.45], [-1.25, 7.83, 47.93], [0.36, 9.08, 47.26], [-1.31, 5.79, 47.26], [-2.55, 10.91, 46.67], [-4.5, 7.01, 46.67], [0.3, 4.99, 46.08], [1.97, 8.28, 46.07], [1.94, 6.22, 45.47], [-2.62, 3.68, 44.84], [-0.97, 7.69, 44.41], [-5.53, 5.15, 43.79], [-3.89, 6.39, 43.18], [-5.56, 3.1, 43.18], [0.91, 4.36, 42.59], [2.81, 8.18, 42.58], [-3.96, 2.3, 41.99], [-2.29, 5.59, 41.98], [-2.31, 3.53, 41.38], [-3.02, 8.71, 40.75], [-5.23, 5.0, 40.33], [1.78, 6.31, 39.71], [3.42, 7.55, 39.09], [1.75, 4.26, 39.09], [0.5, 9.38, 38.5], [-1.45, 5.49, 38.5], [-4.36, 7.32, 37.9], [-2.7, 10.61, 37.89], [-2.72, 8.55, 37.29], [0.44, 2.16, 36.67], [2.08, 6.16, 36.24], [-2.48, 3.62, 35.62], [-0.84, 4.86, 35.0], [-2.51, 1.57, 35.01], [-3.75, 6.69, 34.41], [-1.85, 10.51, 34.41], [-0.9, 0.76, 33.83], [0.75, 4.07, 33.79], [0.7, 2.02, 33.15], [-0.04, 7.24, 32.65], [-2.26, 3.47, 32.19], [-2.9, 8.64, 31.59], [-1.37, 9.9, 30.76], [-2.99, 6.62, 30.88], [3.46, 7.76, 30.42], [1.61, 4.01, 30.33], [-1.31, 5.78, 29.86], [0.31, 9.05, 29.75], [0.32, 6.99, 29.26], [-4.09, 4.43, 28.54]], "relaxed_positions_A": [[-1.92, 5.79, 7.7], [0.01, 7.72, 8.12], [-3.85, 3.86, 10.09], [-3.86, 3.86, 12.06], [-1.93, 5.78, 12.45], [-3.86, 3.86, 14.69], [-1.93, 5.78, 15.08], [-1.93, 5.78, 17.07], [-1.93, 5.78, 19.05], [-3.86, 3.86, 19.44], [-1.93, 5.78, 21.68], [-0.0, 7.71, 21.95], [-3.85, 3.85, 24.1], [-3.87, 3.88, 26.08], [-1.75, 5.9, 26.45], [-1.92, 9.64, 7.7], [-3.85, 3.86, 8.12], [-3.85, 7.71, 10.09], [-3.86, 7.71, 12.06], [-1.93, 9.64, 12.45], [-3.86, 7.71, 14.69], [-1.93, 9.64, 15.08], [-1.93, 9.64, 17.07], [-1.93, 9.64, 19.05], [-3.86, 7.71, 19.44], [-1.93, 9.64, 21.68], [-3.85, 3.84, 22.14], [-3.84, 7.71, 24.07], [-3.87, 7.68, 26.04], [-1.91, 9.47, 26.64], [-5.78, 5.79, 7.7], [-3.85, 7.72, 8.12], [-7.71, 3.86, 10.09], [3.85, 7.71, 12.06], [-5.78, 5.78, 12.45], [0.0, 0.0, 14.69], [-5.78, 5.78, 15.08], [-5.78, 5.78, 17.07], [-5.78, 5.78, 19.05], [0.0, 0.0, 19.44], [-5.78, 5.78, 21.68], [-3.85, 7.72, 22.1], [-3.83, 11.53, 24.14], [-3.8, 11.53, 26.12], [-5.86, 5.85, 26.14], [1.93, 5.79, 7.7], [-7.7, 3.86, 8.12], [0.0, 3.86, 10.09], [-0.01, 3.86, 12.06], [1.93, 5.78, 12.45], [0.0, 3.86, 14.69], [1.93, 5.78, 15.08], [1.93, 5.78, 17.07], [1.93, 5.78, 19.05], [0.0, 3.86, 19.44], [1.93, 5.78, 21.68], [-3.86, 11.56, 22.17], [-0.04, 3.86, 24.02], [-0.04, 3.85, 25.99], [1.9, 5.83, 26.42], [-1.92, 1.93, 7.7], [0.01, 3.86, 8.12], [0.0, 7.71, 10.09], [-0.01, 7.71, 12.06], [-1.93, 1.93, 12.45], [0.0, 7.71, 14.69], [-1.93, 1.93, 15.08], [-1.93, 1.93, 17.07], [-1.93, 1.93, 19.05], [0.0, 7.71, 19.44], [-1.93, 1.93, 21.68], [-0.01, 3.86, 22.06], [0.02, 7.75, 23.91], [0.05, 7.77, 25.86], [-1.96, 1.87, 26.5], [-4.49, 9.44, 52.81], [-0.95, 2.83, 51.95], [0.67, 4.04, 51.36], [-0.97, 0.8, 51.34], [-2.22, 5.78, 50.63], [-4.07, 2.09, 50.63], [-6.96, 3.79, 50.39], [-5.32, 7.07, 50.39], [-5.43, 5.08, 49.59], [1.68, 6.34, 48.93], [-0.52, 2.62, 48.48], [-1.28, 7.82, 47.96], [0.34, 9.08, 47.29], [-1.33, 5.78, 47.29], [-2.57, 10.9, 46.7], [-4.52, 7.01, 46.7], [0.28, 4.98, 46.11], [1.94, 8.27, 46.1], [1.92, 6.21, 45.5], [-2.64, 3.68, 44.87], [-0.99, 7.68, 44.45], [-5.55, 5.14, 43.83], [-3.91, 6.38, 43.21], [-5.58, 3.09, 43.21], [0.89, 4.35, 42.62], [2.79, 8.17, 42.61], [-3.98, 2.29, 42.02], [-2.31, 5.58, 42.01], [-2.34, 3.52, 41.41], [-3.04, 8.7, 40.78], [-5.25, 4.99, 40.36], [1.76, 6.31, 39.74], [3.4, 7.54, 39.12], [1.73, 4.26, 39.12], [0.48, 9.38, 38.53], [-1.47, 5.48, 38.53], [-4.38, 7.31, 37.93], [-2.72, 10.6, 37.93], [-2.74, 8.54, 37.32], [0.41, 2.15, 36.7], [2.06, 6.15, 36.27], [-2.5, 3.62, 35.65], [-0.86, 4.85, 35.03], [-2.53, 1.57, 35.04], [-3.78, 6.68, 34.44], [-1.87, 10.5, 34.44], [-0.93, 0.75, 33.85], [0.74, 4.06, 33.84], [0.7, 2.0, 33.21], [-0.08, 7.24, 32.64], [-2.28, 3.47, 32.23], [-2.91, 8.65, 31.6], [-1.38, 9.92, 30.76], [-3.01, 6.61, 30.89], [3.46, 7.75, 30.45], [1.62, 4.04, 30.48], [-1.29, 5.75, 29.92], [0.34, 9.03, 29.8], [0.29, 6.99, 29.2], [-4.03, 4.39, 28.57]], "largest_force_eV_per_A": 0.035}, "run_times": ["structure search with the learned potential PET-MAD and D3 (135 atoms): 285 s on 16 vCPUs (AMD EPYC).", "r²SCAN+rVV10 potentials and edges of a bulk crystal in our DFT code, 2 runs (5 to 10 atoms): 7 to 9 s each on 16 vCPUs (AMD EPYC, Intel Xeon).", "HSE06 band edges of a bulk crystal in our DFT code, 2 runs (5 to 10 atoms): 10 to 11 s each on 16 vCPUs (AMD EPYC).", "r²SCAN+rVV10 relaxation of a slab in our DFT code, 5 runs (60 to 135 atoms): 55 to 544 s each on 16 vCPUs (Intel Xeon).", "r²SCAN+rVV10 single point of a slab in our DFT code, 5 runs (60 to 135 atoms): 35 to 474 s each on 16 vCPUs (AMD EPYC, Intel Xeon)."]}